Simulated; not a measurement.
{"subject": "Diffusion of Sn in place of Si, with one Si vacancy, along the (110) twin boundary of NiSi (MnP type)", "series": ["Vacancies, alone or with a guest, diffusing along the (110) twin boundary of NiSi (MnP type), in which the moving element changes", "Diffusion of Sn in place of Si, with one Si vacancy, along grain boundaries of NiSi (MnP type), in which the boundary changes"], "method": "Plane-wave PAW r²SCAN, at a cutoff of 480 eV, with no spin–orbit coupling, zero-point energy, tunnelling or entropy. The periodic cell has 144 sites and one defect, 8.3 Å from its images. Its size is fixed, as are the atoms at its second boundary, 12.5 Å away. The perfect crystal's cell has 96 sites, and meshes that are about as dense. A learned potential proposed the defect's forms and the hops between them, some of several atoms at once, within about 4.5 Å of the boundary. An optimiser of ours then relaxed on r²SCAN's forces the forms that might be lowest, and the forms and saddles of the lowest routes, aiming at 0.03 eV/Å, on 6 k-points and with a Gaussian smearing of 0.25 eV. Those runs had no spin. It passed by those of the host's hops that the potential, corrected by the case's DFT results, put about 0.3 eV or more under their route's top. Hops in which atoms pass from site to site in a ring round the cell, or that take an antisite about half its width from the rest of the defect, were left out. Each relaxed hop was traced from end to end, in steps that move no atom by more than about 1 Å, so a short one may have no points but its ends and its top. No frequencies were calculated. Each energy is a single point on 36 k-points, with a search for lower electronic states, extrapolated from a smearing of 0.15 eV. There the program solves a few k-points and interpolates to the rest, and the search's trials take a coarser mesh. The other methods are such single points on r²SCAN's deciding structures, on 36 k-points, scaled to their own volume of NiSi: PBEsol (360 eV, lengths × 0.9978) and RPBE (360 eV, lengths × 1.0162). Lengths, charges and moments are r²SCAN's. A route is a chain of hops that carries Sn on without end, at least partly along the named direction, and its migration barrier is its highest point over that defect's lowest form. A guest and its vacancy or extra atom travel together, within about half the cell's width, so routes on which they part are left out. Of the host's atoms only Si was sent from site to site, so forms and routes with antisites weren't sought, though any that turned up count. They could raise or lower the barrier. Each migration barrier counts from the lowest state in its own cell, so where the boundary binds the mover it can have a higher one than the crystal and still carry more.", "known_errors": "In random cases without a gap, a second search, twice as hard and on another potential, changed the easiest direction's value by 0.03 eV on average (2% of the mean value), and by over 0.1 eV in 4 of 32, and the other direction's by 0.02 eV on average (1% of the mean value), and by over 0.1 eV in 3 of 32. In tests, mostly of metals' grain boundaries, a new search in a cell of about twice the area changed the easiest direction's value by 0.15 eV on average (8% of the mean value), and by over 0.1 eV in 7 of 12, and the other direction's by 0.13 eV on average (6% of the mean value), and by over 0.1 eV in 3 of 11. One ordered boundary or interface at 0 K isn't a real one, which is more disordered and has many routes. ", "lab_check": "Too few measurements could be compared to pass or fail our migration barriers in conducting compounds. The mean error of r²SCAN was 1.56 eV for 3 loosely measured activation energies of guests in films of TiN (205% of their size, with all of ours too high). Such measurements disagree widely, and a film may have open gaps between its grains.", "clean_boundary": {"method": "r²SCAN", "crystal": "MnP type", "disorientation_deg": 66.63, "energy_J_m2": 0.647, "excess_volume_A": -0.05, "work_of_separation_J_m2": 3.24, "roomiest_hole_radius_A": 1.94, "roomiest_hole_radius_in_the_bulk_A": 1.93, "repeat_in_coincidence_cells": 1, "found_by": "A search of 999 trials on interatomic potentials, ranked by the learned PET-MAD, varied the grains' slide, the boundary's number of atoms and its repeat, at the crystal's composition. r²SCAN relaxed the lowest candidates, and this is the lowest of those that ended soundly, or the simplest that ties with it."}, "in_the_perfect_crystal": [{"defect": "Sn in place of Si, with one Si vacancy", "searched": {"PET-MAD": {"starts": 53, "forms": 25, "paths": 135}, "r²SCAN": {"forms": 5, "paths": 4, "further_tops_looked_at": 4}}, "forms": [{"form": "A", "Sn": {"neighbours_A": {"Ni": [2.4, 2.46, 2.48, 2.51, 2.52, 2.65], "Si": [2.7]}, "next_atom_beyond_those_A": 3.0, "Voronoi_volume_A3": 15.4, "from_the_nearest_Si_site_A": 0.22, "Bader_charge_e": 0.6}, "emptiest_Si_site_before_it_was_emptied": {"neighbours_A": {"Ni": [2.26, 2.31, 2.31, 2.36, 2.39, 2.39], "Si": [2.65, 2.65]}, "next_atom_beyond_those_A": 3.16, "Voronoi_volume_A3": 12.3}, "nearest_atom_to_that_site_now_A": 2.27, "Sn_to_that_A": 2.43, "over_the_lowest_form_eV": {"r²SCAN": 0.0}}, {"form": "B", "Sn": {"neighbours_A": {"Ni": [2.46, 2.46, 2.47, 2.49, 2.51, 2.55], "Si": [2.77, 2.79]}, "next_atom_beyond_those_A": 3.07, "Voronoi_volume_A3": 14.2, "from_the_nearest_Si_site_A": 0.14, "Bader_charge_e": 0.62}, "emptiest_Si_site_before_it_was_emptied": {"neighbours_A": {"Ni": [2.26, 2.31, 2.31, 2.36, 2.39, 2.39], "Si": [2.65, 2.65]}, "next_atom_beyond_those_A": 3.16, "Voronoi_volume_A3": 12.3}, "nearest_atom_to_that_site_now_A": 2.15, "Sn_to_that_A": 4.54, "over_the_lowest_form_eV": {"r²SCAN": 0.27}}], "main_hops": [{"hop": 1, "between_forms": ["A", "A"], "atoms_that_move_A": [["Sn", 2.22]], "Sn_at_the_top": {"neighbours_A": {"Ni": [2.31, 2.31]}, "next_atom_beyond_those_A": 2.77, "Voronoi_volume_A3": 16.1, "Bader_charge_e": 0.58}, "top_over_its_two_ends_eV": {"r²SCAN": [0.59, 0.59]}, "top_over_the_lowest_form_eV": {"r²SCAN": 0.59}}, {"hop": 2, "between_forms": ["A", "B"], "atoms_that_move_A": [["Si", 3.3]], "Si_at_the_top": {"neighbours_A": {"Ni": [2.15, 2.17, 2.17, 2.31], "Si": [2.32, 2.5]}, "next_atom_beyond_those_A": 2.86, "Voronoi_volume_A3": 12.8, "Bader_charge_e": 0.47}, "top_over_its_two_ends_eV": {"r²SCAN": [1.47, 1.2]}, "top_over_the_lowest_form_eV": {"r²SCAN": 1.47}}], "lowest_route_in_any_direction": {"hops_in_a_repeat": 14, "repeat_A": 3.35, "highest_hop": 2, "migration_barrier_eV": {"r²SCAN": 1.47, "PBEsol": 1.53, "RPBE": 1.35}}}], "at_the_boundary": [{"defect": "Sn in place of Si, with one Si vacancy", "searched": {"PET-MAD": {"starts": 146, "forms": 127, "paths": 465}, "r²SCAN": {"forms": 12, "paths": 8, "further_tops_looked_at": 11}}, "forms": [{"form": "A", "Sn": {"height_A": 0.08, "neighbours_A": {"Ni": [2.41, 2.5, 2.54, 2.72, 2.72, 2.73, 2.85, 2.93, 2.98], "Si": [2.75, 2.95, 3.05]}, "next_atom_beyond_those_A": 3.22, "Voronoi_volume_A3": 15.3, "from_the_nearest_Si_site_A": 0.62, "Bader_charge_e": 0.56}, "emptiest_Si_site_before_it_was_emptied": {"height_A": 0.97, "neighbours_A": {"Ni": [2.28, 2.29, 2.29, 2.31, 2.33], "Si": [2.5, 2.54, 2.6]}, "next_atom_beyond_those_A": 3.17, "Voronoi_volume_A3": 12.1}, "nearest_atom_to_that_site_now_A": 1.88, "Sn_to_that_A": 1.88, "over_the_lowest_form_eV": {"r²SCAN": 0.0}}, {"form": "B", "Sn": {"height_A": 1.86, "neighbours_A": {"Ni": [2.41, 2.42, 2.52, 2.53, 2.56, 2.59], "Si": [2.7, 2.84]}, "next_atom_beyond_those_A": 3.05, "Voronoi_volume_A3": 14.3, "from_the_nearest_Si_site_A": 0.26, "Bader_charge_e": 0.54}, "emptiest_Si_site_before_it_was_emptied": {"height_A": 0.41, "neighbours_A": {"Ni": [2.31, 2.33, 2.35, 2.35, 2.44, 2.64, 2.64], "Si": [2.5, 2.6, 2.66]}, "next_atom_beyond_those_A": 3.26, "Voronoi_volume_A3": 11.8}, "nearest_atom_to_that_site_now_A": 2.32, "Sn_to_that_A": 3.01, "over_the_lowest_form_eV": {"r²SCAN": 0.76}}, {"form": "C", "Sn": {"height_A": 0.61, "neighbours_A": {"Ni": [2.44, 2.47, 2.47, 2.5, 2.56, 2.79, 2.88], "Si": [2.6, 2.76, 2.88]}, "next_atom_beyond_those_A": 3.23, "Voronoi_volume_A3": 14.2, "from_the_nearest_Si_site_A": 0.25, "Bader_charge_e": 0.58}, "emptiest_Si_site_before_it_was_emptied": {"height_A": 1.93, "neighbours_A": {"Ni": [2.28, 2.29, 2.3, 2.34, 2.36, 2.4], "Si": [2.59, 2.66]}, "next_atom_beyond_those_A": 3.16, "Voronoi_volume_A3": 12.0}, "nearest_atom_to_that_site_now_A": 2.16, "Sn_to_that_A": 3.04, "over_the_lowest_form_eV": {"r²SCAN": 1.05}}], "main_hops": [{"hop": 1, "between_forms": ["one that isn't listed", "one that isn't listed"], "atoms_that_move_A": [["Si", 3.13]], "Si_at_the_top": {"height_A": 0.98, "neighbours_A": {"Ni": [2.19, 2.19, 2.37, 2.46], "Si": [2.36, 2.46, 2.53]}, "next_atom_beyond_those_A": 3.0, "Voronoi_volume_A3": 13.2, "Bader_charge_e": 0.42}, "top_over_the_lowest_form_eV": {"r²SCAN": 2.06}}, {"hop": 2, "between_forms": ["one that isn't listed", "one that isn't listed"], "atoms_that_move_A": [["Si", 3.13]], "Si_at_the_top": {"height_A": 1.62, "neighbours_A": {"Ni": [2.15, 2.17, 2.18, 2.28], "Si": [2.3, 2.51]}, "next_atom_beyond_those_A": 2.93, "Voronoi_volume_A3": 12.5, "Bader_charge_e": 0.44}, "top_over_the_lowest_form_eV": {"r²SCAN": 2.07}}, {"hop": 3, "between_forms": ["B", "C"], "atoms_that_move_A": [["Sn", 2.8]], "Sn_at_the_top": {"height_A": 1.36, "neighbours_A": {"Ni": [2.28, 2.31]}, "next_atom_beyond_those_A": 2.63, "Voronoi_volume_A3": 16.9, "Bader_charge_e": 0.6}, "top_over_its_two_ends_eV": {"r²SCAN": [1.35, 1.05]}, "top_over_the_lowest_form_eV": {"r²SCAN": 2.11}}], "lowest_route_along_[001]": {"hops_in_a_repeat": 24, "repeat_A": {"[001]": 5.57, "[1-10]": 6.11}, "highest_hop": 3, "migration_barrier_eV": {"r²SCAN": 2.11, "PBEsol": 2.11, "RPBE": 1.88}}, "lowest_route_along_[1-10]": {"hops_in_a_repeat": 24, "repeat_A": {"[001]": 5.57, "[1-10]": 6.11}, "highest_hop": 3, "migration_barrier_eV": {"r²SCAN": 2.11, "PBEsol": 2.11, "RPBE": 1.88}}}], "result": {"in the perfect crystal": {"migration_barrier_eV": {"r²SCAN": 1.47, "PBEsol": 1.53, "RPBE": 1.35}}, "along [001]": {"migration_barrier_eV": {"r²SCAN": 2.11, "PBEsol": 2.11, "RPBE": 1.88}}, "along [1-10]": {"migration_barrier_eV": {"r²SCAN": 2.11, "PBEsol": 2.11, "RPBE": 1.88}}, "segregation_energy_eV_negative_if_bound": {"r²SCAN": -1.08, "PBEsol": -1.13, "RPBE": -0.98}, "easiest_top_over_the_lowest_state_in_the_perfect_crystal_eV": {"r²SCAN": 1.03, "PBEsol": 0.98, "RPBE": 0.9}, "easiest_direction_less_the_perfect_crystal_eV": {"r²SCAN": 0.64, "PBEsol": 0.58, "RPBE": 0.53}, "agreement": "The methods agree on the sign. In r²SCAN, PBEsol and RPBE the migration barrier is higher along the boundary. They span 0.11 eV, or 17% of the largest.", "with_the_segregation_energy_counted": {"about": "That difference plus the segregation energy is the change in the activation energy of the flux that this defect carries, while it's dilute and in equilibrium with the perfect crystal. A strongly bound one soon fills its sites, and then gains less. Another defect may carry more.", "easiest_direction_less_the_perfect_crystal_eV": {"r²SCAN": -0.44, "PBEsol": -0.55, "RPBE": -0.45}, "agreement": "The methods agree on the sign. In r²SCAN, PBEsol and RPBE that flux has a lower activation energy along the boundary. They span 0.11 eV, or 20% of the largest."}, "log10_rates": {"about": "The common logarithm of (kT/h) exp(−E/kT), per second, with that migration barrier as E. The prefactor is assumed, and entropies and correlation are left out, so it may be off by a few powers of ten. It's for a defect that is already there.", "at_100_C": {"easiest direction": {"r²SCAN": -15.6, "PBEsol": -15.6, "RPBE": -12.5, "spread": 3.1}, "perfect crystal": {"r²SCAN": -7.0, "PBEsol": -7.8, "RPBE": -5.3, "spread": 2.5}}, "at_400_C": {"easiest direction": {"r²SCAN": -2.7, "PBEsol": -2.7, "RPBE": -0.9, "spread": 1.8}, "perfect crystal": {"r²SCAN": 2.1, "PBEsol": 1.7, "RPBE": 3.0, "spread": 1.3}}}}, "structures": {"of": "Sn in place of Si, with one Si vacancy, at the boundary, relaxed in r²SCAN", "cell_A": [[5.5689, 6.1081, 0.0], [-5.5689, 6.1081, 0.0], [0.0, 0.0, 25.0817]], "boundary_at_z_A": 12.54, "symbols": "Ni Ni Ni Ni Ni Ni Ni Ni Ni Ni Ni Ni Si Si Si Si Si Si Si Si Si Si Si Si Ni Ni Ni Ni Ni Ni Ni Ni Ni Ni Ni Ni Ni Ni Ni Ni Ni Ni Ni Ni Ni Ni Ni Ni Ni Ni Ni Ni Ni Ni Ni Ni Ni Ni Ni Ni Ni Ni Ni Ni Ni Ni Ni Ni Ni Ni Ni Ni Ni Ni Ni Ni Ni Ni Ni Ni Ni Ni Ni Ni Si Si Si Si Si Si Si Si Si Si Si Si Si Si Si Si Si Si Si Si Si Si Si Si Si Si Si Si Si Si Si Si Si Si Si Si Si Si Si Si Si Si Si Si Si Si Si Si Si Si Si Si Si Si Si Si Si Si Sn", "lowest_form_A": [[5.26, 5.53, 0.01], [3.11, 4.83, 1.3], [0.39, 1.62, 1.34], [3.17, 4.68, 23.75], [0.33, 1.78, 23.78], [2.47, 2.48, 25.08], [5.26, 11.64, 0.01], [3.11, 10.94, 1.3], [0.39, 7.73, 1.34], [3.17, 10.78, 23.75], [0.33, 7.89, 23.78], [2.47, 8.59, 25.08], [4.61, 3.31, 0.41], [3.81, 0.9, 0.97], [0.95, 5.47, 1.93], [3.74, 2.42, 23.15], [1.02, 3.96, 24.11], [1.82, 0.26, 24.67], [4.61, 9.42, 0.41], [3.81, 7.01, 0.97], [0.95, 11.58, 1.93], [3.74, 8.52, 23.15], [1.02, 10.06, 24.11], [1.82, 6.37, 24.67], [5.22, 3.77, 2.73], [2.46, 0.8, 2.87], [0.35, 5.94, 4.17], [3.14, 2.95, 4.2], [5.24, 1.98, 5.54], [2.45, 5.1, 5.58], [0.35, 4.11, 6.93], [3.14, 1.13, 7.04], [5.22, 0.18, 8.36], [2.45, 3.29, 8.35], [0.33, 2.31, 9.67], [3.12, 5.43, 9.76], [2.37, 1.43, 11.23], [5.21, 4.47, 11.06], [3.2, 3.59, 12.55], [0.29, 0.55, 12.55], [2.52, 1.2, 13.81], [5.12, 4.56, 13.94], [0.33, 2.3, 15.27], [3.1, 5.29, 15.44], [5.22, 0.16, 16.7], [2.43, 3.13, 16.75], [0.33, 4.12, 18.08], [3.11, 0.99, 18.12], [5.23, 2.01, 19.5], [2.44, 5.0, 19.55], [0.34, 5.98, 20.88], [3.12, 2.86, 20.92], [5.24, 3.84, 22.22], [2.44, 0.7, 22.35], [5.22, 9.88, 2.73], [2.46, 6.91, 2.86], [0.35, 12.05, 4.16], [3.13, 9.06, 4.19], [5.24, 8.09, 5.53], [2.45, 11.21, 5.57], [0.35, 10.22, 6.93], [3.13, 7.23, 6.99], [5.23, 6.26, 8.33], [2.47, 9.4, 8.36], [0.36, 8.4, 9.72], [3.15, 11.59, 9.76], [2.41, 7.54, 11.16], [5.29, 10.41, 11.2], [3.11, 9.77, 12.49], [0.34, 6.34, 12.51], [2.45, 7.3, 13.8], [5.24, 10.46, 13.88], [0.31, 8.44, 15.33], [3.12, 11.39, 15.36], [5.22, 6.27, 16.7], [2.44, 9.25, 16.72], [0.34, 10.23, 18.07], [3.11, 7.1, 18.11], [5.23, 8.11, 19.49], [2.44, 11.1, 19.54], [0.34, 12.09, 20.88], [3.12, 8.96, 20.91], [5.24, 9.95, 22.22], [2.44, 6.81, 22.35], [1.89, 3.08, 2.24], [4.67, 1.54, 3.28], [3.72, 5.18, 3.63], [0.95, 3.68, 4.64], [1.87, 1.25, 5.11], [4.64, 5.83, 6.07], [3.72, 3.39, 6.46], [0.94, 1.86, 7.45], [1.83, 5.54, 7.86], [4.65, 3.99, 8.88], [3.72, 1.62, 9.38], [0.9, 6.08, 10.27], [1.94, 3.67, 10.62], [3.72, 5.85, 12.09], [1.05, 2.72, 12.91], [1.83, 5.08, 13.55], [4.68, 0.56, 14.42], [3.67, 2.99, 14.79], [0.89, 4.53, 15.83], [1.86, 0.91, 16.15], [4.61, 2.42, 17.21], [3.71, 4.84, 17.64], [0.92, 0.28, 18.61], [1.86, 2.72, 19.01], [4.64, 4.27, 19.99], [3.72, 0.59, 20.42], [0.92, 2.1, 21.44], [1.88, 4.58, 21.81], [4.67, 0.03, 22.84], [1.89, 9.19, 2.24], [4.66, 7.65, 3.27], [3.72, 11.29, 3.64], [0.95, 9.79, 4.64], [1.86, 7.36, 5.1], [4.64, 11.94, 6.09], [3.73, 9.5, 6.45], [0.93, 7.99, 7.48], [1.85, 11.64, 7.86], [4.66, 10.16, 8.88], [3.7, 7.67, 9.25], [0.92, 12.26, 10.27], [1.87, 9.88, 10.56], [4.55, 8.27, 11.58], [3.74, 11.99, 12.08], [1.74, 11.26, 13.48], [4.58, 6.75, 14.47], [3.62, 9.09, 14.72], [0.91, 10.66, 15.8], [1.84, 7.03, 16.16], [4.62, 8.53, 17.18], [3.7, 10.96, 17.61], [0.92, 6.39, 18.61], [1.86, 8.83, 19.0], [4.64, 10.38, 19.99], [3.72, 6.7, 20.42], [0.93, 8.21, 21.44], [1.88, 10.69, 21.8], [4.68, 6.13, 22.84], [6.03, 2.64, 12.62]], "top_of_the_easiest_route_A": [[5.26, 5.53, 0.01], [3.11, 4.83, 1.3], [0.39, 1.62, 1.34], [3.17, 4.68, 23.75], [0.33, 1.78, 23.78], [2.47, 2.48, 25.08], [5.26, 11.64, 0.01], [3.11, 10.94, 1.3], [0.39, 7.73, 1.34], [3.17, 10.78, 23.75], [0.33, 7.89, 23.78], [2.47, 8.59, 25.08], [4.61, 3.31, 0.41], [3.81, 0.9, 0.97], [0.95, 5.47, 1.93], [3.74, 2.42, 23.15], [1.02, 3.96, 24.11], [1.82, 0.26, 24.67], [4.61, 9.42, 0.41], [3.81, 7.01, 0.97], [0.95, 11.58, 1.93], [3.74, 8.52, 23.15], [1.02, 10.06, 24.11], [1.82, 6.37, 24.67], [5.22, 3.77, 2.73], [2.44, 0.82, 2.86], [0.33, 5.98, 4.14], [3.11, 2.99, 4.18], [5.21, 2.06, 5.5], [2.42, 5.16, 5.48], [0.27, 4.15, 6.86], [3.12, 1.24, 6.95], [5.09, 0.3, 8.27], [2.43, 3.46, 8.31], [0.4, 2.34, 9.8], [3.09, 5.86, 9.15], [2.46, 1.38, 11.28], [5.4, 4.26, 11.42], [3.19, 3.35, 12.88], [0.39, 0.55, 12.55], [2.54, 1.16, 13.9], [5.25, 4.39, 13.99], [0.35, 2.23, 15.24], [3.15, 5.22, 15.36], [5.27, 0.11, 16.73], [2.45, 3.1, 16.79], [0.36, 4.09, 18.1], [3.13, 0.96, 18.15], [5.25, 1.98, 19.52], [2.47, 4.96, 19.55], [0.35, 5.96, 20.89], [3.14, 2.84, 20.93], [5.25, 3.83, 22.22], [2.44, 0.69, 22.36], [5.2, 9.89, 2.71], [2.45, 6.92, 2.87], [0.34, 12.08, 4.15], [3.12, 9.1, 4.18], [5.21, 8.13, 5.54], [2.43, 11.26, 5.55], [0.35, 10.31, 6.92], [3.11, 7.3, 7.02], [5.31, 6.38, 8.29], [2.46, 9.51, 8.35], [0.25, 8.53, 9.65], [3.12, 11.6, 9.76], [2.37, 7.61, 11.08], [5.34, 10.43, 11.27], [3.1, 9.66, 12.56], [0.39, 6.58, 12.53], [2.44, 7.36, 13.93], [5.22, 10.49, 13.87], [0.38, 8.36, 15.36], [3.16, 11.35, 15.4], [5.25, 6.22, 16.67], [2.48, 9.2, 16.76], [0.36, 10.2, 18.09], [3.16, 7.08, 18.14], [5.25, 8.09, 19.5], [2.46, 11.08, 19.55], [0.35, 12.08, 20.88], [3.14, 8.95, 20.92], [5.25, 9.94, 22.22], [2.45, 6.8, 22.36], [1.87, 3.1, 2.22], [4.64, 1.56, 3.26], [3.73, 5.2, 3.6], [0.92, 3.7, 4.61], [1.83, 1.3, 5.08], [4.62, 5.89, 6.06], [3.71, 3.49, 6.44], [0.96, 1.99, 7.48], [1.63, 5.65, 7.64], [4.61, 4.2, 8.89], [3.54, 1.71, 9.28], [0.73, 6.24, 10.17], [4.6, 2.1, 11.6], [1.02, 2.72, 12.83], [1.78, 5.12, 13.6], [4.71, 0.53, 14.47], [3.76, 2.9, 14.95], [0.9, 4.46, 15.84], [1.88, 0.87, 16.17], [4.66, 2.36, 17.26], [3.74, 4.83, 17.62], [0.92, 0.25, 18.6], [1.87, 2.69, 19.03], [4.66, 4.24, 20.0], [3.73, 0.57, 20.44], [0.93, 2.09, 21.45], [1.89, 4.57, 21.81], [4.68, 0.02, 22.85], [1.88, 9.2, 2.23], [4.65, 7.68, 3.27], [3.71, 11.31, 3.62], [0.94, 9.83, 4.63], [1.83, 7.41, 5.1], [4.59, 12.01, 6.02], [3.68, 9.54, 6.44], [0.9, 8.1, 7.44], [1.87, 11.75, 7.84], [4.78, 10.25, 8.97], [3.83, 7.91, 9.25], [0.86, 12.22, 10.33], [1.9, 9.85, 10.6], [4.52, 8.13, 11.65], [3.78, 11.87, 12.12], [0.97, 8.82, 13.0], [1.76, 11.25, 13.49], [4.61, 6.65, 14.33], [3.71, 9.06, 14.8], [0.97, 10.61, 15.84], [1.9, 6.95, 16.21], [4.67, 8.48, 17.18], [3.73, 10.93, 17.63], [0.95, 6.37, 18.63], [1.88, 8.8, 19.02], [4.66, 10.36, 20.0], [3.73, 6.68, 20.44], [0.94, 8.2, 21.46], [1.89, 10.68, 21.81], [4.68, 6.13, 22.84], [2.78, 4.86, 11.18]]}, "run_times": ["search for forms and paths on the learned potential PET-MAD (143 atoms): 2,292 s on 16 vCPUs (AMD EPYC).", "r²SCAN relaxations of forms, paths and saddles in the DFT code, 11 runs (143 atoms): 20 to 99 s each on one H100.", "force constants on the learned potential PET-MAD, from which DFT's optimiser starts, 8 runs (143 atoms): 32 to 109 s each on 8 vCPUs (AMD EPYC, Intel Xeon).", "search for forms and paths on the learned potential PET-MAD, 12 runs (95 to 143 atoms): 3 to 454 s each on 8 vCPUs (AMD EPYC, Intel Xeon).", "r²SCAN single point, with a search for lower electronic states, in the DFT code, 6 runs (143 atoms): 37 to 46 s each on one H100.", "PBEsol stresses of the perfect crystal, for its lattice, in the DFT code (8 atoms): 54 s on 16 vCPUs (AMD EPYC).", "PBEsol single point, with a search for lower electronic states, in the DFT code, 3 runs (143 atoms): 24 to 27 s each on one H100.", "RPBE stresses of the perfect crystal, for its lattice, in the DFT code (8 atoms): 49 s on 16 vCPUs (AMD EPYC).", "RPBE single point, with a search for lower electronic states, in the DFT code, 3 runs (143 atoms): 19 to 25 s each on one H100.", "r²SCAN single point, with a search for lower electronic states, in the DFT code (144 atoms): 32 s on one H200.", "PBEsol single point, with a search for lower electronic states, in the DFT code (144 atoms): 21 s on one H200.", "RPBE single point, with a search for lower electronic states, in the DFT code (144 atoms): 19 s on one H200.", "r²SCAN relaxations of forms, paths and saddles in the DFT code, 10 runs (95 atoms): 70 to 795 s each on 8 vCPUs (AMD EPYC 9755).", "r²SCAN single point, with a search for lower electronic states, in the DFT code, 5 runs (95 to 96 atoms): 413 to 698 s each on 8 vCPUs (AMD EPYC, AMD EPYC 9755).", "PBEsol single point, with a search for lower electronic states, in the DFT code, 3 runs (95 to 96 atoms): 172 to 346 s each on 8 vCPUs (AMD EPYC, AMD EPYC 9755).", "RPBE single point, with a search for lower electronic states, in the DFT code, 3 runs (95 to 96 atoms): 156 to 373 s each on 8 vCPUs (AMD EPYC, AMD EPYC 9755)."]}